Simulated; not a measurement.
{"formula": "Cs2EuBr2Cl2", "space_group": "I4/mmm", "property": "orbital make-up of the electronic states", "method": {"name": "r²SCAN+rVV10, with Löwdin's projections of the states", "program": "our DFT code", "known_error": "In our tests on 61 crystals, our DFT code and VASP agreed within 0.05 eV on a centre and 1 point on a share nine times in ten, but another choice of orbitals often changes a share by 10 to 60% of itself, and typically moves a centre by 0.1 eV, or by 0.3 for an early metal's d and 0.7 for a metal's p."}, "notes": ["Our DFT code projects the states on free atoms' orbitals, made orthogonal by Löwdin's method, and our own script averages over energy, so counts and shares are approximate.", "A shell's centre is the mean energy of the middle 80% of its filled states, over all its element's atoms, and its marks are the means around their 10% and 90% points. Its count includes its share of the bonds, so a formally empty shell has one too.", "Energies are from the valence-band top, and states are counted down to −12 eV, or −17 for Cs 5p, Eu 5d, Br 4p and Cl 3p. A shell may have gaps between its marks, so its centre is a mean and needn't be a level. Weight in a distant band can pull a mark far out, and the centre too.", "The shares of the highest filled and the lowest empty state are means over any states that are degenerate with them. Those within 0.3 eV can differ, since a flatter band nearby can outweigh that state.", "The empty d shell of Cs isn't projected on, so the other atoms' shares take in part of that weight.", "The d shell of Eu is wide enough to take in part of the neighbours' states, so its weight in the filled states can be too high.", "These states are calculated without spin–orbit coupling, which would split Br 4p, Cs 5p and Eu 4f.", "The remaining notes are on the crystal's structure and ground state.", "r²SCAN can make the volume of a compound of divalent Eu 5% too small.", "r²SCAN puts europium's filled 4f states too high, so the real gap may be much wider than r²SCAN's.", "r²SCAN+rVV10 can choose the wrong magnetic order, or give one to a crystal that really has none."], "caution": "Some of these results are doubtful; see the notes after them.", "values": {"filled_shells": {"Cs 5p": {"electrons_per_atom": 6.0, "centre_eV": -10.38, "lower_mark_eV": -10.5, "upper_mark_eV": -10.3}, "Eu 5d": {"electrons_per_atom": 1.1, "centre_eV": null, "lower_mark_eV": null, "upper_mark_eV": -4.5}, "Eu 4f": {"electrons_per_atom": 7.0, "centre_eV": -0.11, "lower_mark_eV": -0.2, "upper_mark_eV": -0.1}, "Br 4p": {"electrons_per_atom": 5.6, "centre_eV": -4.35, "lower_mark_eV": -4.9, "upper_mark_eV": -4.1}, "Cl 3p": {"electrons_per_atom": 5.5, "centre_eV": -5.64, "lower_mark_eV": -6.3, "upper_mark_eV": -5.0}}, "shares_within_0.3_eV_of_the_valence_band_top_percent": {"Eu 4f": 99}, "shares_within_0.3_eV_of_the_conduction_band_bottom_percent": {"Eu 5d": 56, "Cl 3p": 1, "the rest": 42}, "shares_of_the_highest_filled_state_percent": {"Eu 4f": 97, "Cl 3p": 3}, "shares_of_the_lowest_empty_state_percent": {"Eu 5d": 1, "the rest": 99}, "other_spins_edge_below_the_valence_band_top_eV": 4.05, "other_spins_edge_above_the_conduction_band_bottom_eV": 0.06, "top_and_bottom_have_opposite_spins": false}, "structure": {"cell": {"a": 5.543, "c": 18.004}, "sites": [["Cs", "4e", 0, 0, 0.3622], ["Eu", "2a", 0, 0, 0], ["Br", "4e", 0, 0, 0.1656], ["Cl", "4c", 0, 0.5, 0]], "relaxed_in": "r²SCAN+rVV10", "starting_structure": "a guess, made by putting other elements into another crystal's structure, and relaxing or resizing it with learned potentials"}, "ground_state": {"method": "r²SCAN+rVV10", "program": "our DFT code", "energy_above_hull_meV_per_atom": 22, "magnetic_order": "ferromagnetic", "kind_of_order_is_decided_in_this_method": false}, "notes_on_the_results": {"notes": ["Part of Eu 5d lies far down, among the s bands, which pull its lower mark down to −13.2 eV, and can pull its centre too, which comes out at −6.00 eV, so neither is given as a value.", "The highest energy at which Cs 5p holds most of the states is −10.33 eV, and the next band begins 3.40 eV above that.", "The rest of the states lies in shells that aren't named, such as most elements' outer s, or in no orbital, as between the atoms. At the conduction-band bottom it is so large that the named shells are a poor description. Most metals' empty p shells aren't projected on, so their neighbours' counts and shares take in part of that weight.", "The remaining notes are on the crystal's structure and ground state.", "The magnetic order is undecided, since the lowest states are too close to rank with confidence."]}, "run_times": {"this_property": ["Our DFT code, r²SCAN+rVV10 single point with density of states (7 atoms, 5×5×5 k-mesh, 11×11×11 k-mesh for the density of states, spin-polarised): 39 s on 16 vCPUs (Intel Xeon)."]}}